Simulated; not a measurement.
{"formula": "AlTe", "space_group": "R-3m", "property": "band gap", "method": {"name": "HSE06, without phonons or spin–orbit coupling, but for the values that name the coupling", "program": "dft", "known_error": "In our tests on 150 semiconductors to which it gave 1 to 4 eV, HSE06 missed the measured gap by 0.3 eV on average, and was up to about 1 eV too narrow in ionic ones."}, "notes": ["The change that spin–orbit coupling makes to the gap is from HSE06 made self-consistent with it.", "In our tests on 16 gaps under 4 eV, HSE06 with the coupling was 0.2 eV narrower than measured on average, and it can be 1 eV narrower in an ionic crystal.", "Coordinates of k are in the reciprocal axes of the conventional cell."], "structure": {"cell": {"a": 4.095, "c": 25.916}, "sites": [["Al", "6c", 0, 0, 0.0492], ["Te", "6c", 0, 0, 0.2356]], "relaxed_in": "r²SCAN+rVV10", "starting_structure": "a guess, made by putting other elements into a known structure and scaling its cell"}, "values": {"band_gap_eV": 1.58, "gap_type": "indirect", "valence_top_at": "zone-boundary point k = (0, 0, 1.5)", "conduction_bottom_at": "zone-boundary point k = (0, 0.5, 1)", "least_direct_gap_eV": 2.24, "least_direct_gap_at": "zone-boundary point k = (0, 0, 1.5)", "band_gap_with_spin_orbit_eV": 1.49, "least_direct_gap_with_spin_orbit_eV": 2.17}, "ground_state": {"method": "r²SCAN+rVV10", "program": "dft", "energy_above_hull_meV_per_atom": 4, "band_gap_eV": 1.22, "band_gap_with_spin_orbit_eV": 1.15, "magnetic_order": "none"}, "run_times": {"this_property": ["HSE06 single point with band energies (4 atoms, 196 k-points, bands at 3 k-points): 24 s on 16 vCPUs (Intel Xeon).", "HSE06 single point (4 atoms, 32 k-points): 15 s on 16 vCPUs (Intel Xeon).", "HSE06+SOC single point (4 atoms, 32 k-points): 15 s on 16 vCPUs (Intel Xeon).", "Together these used 14 vCPU-minutes."]}}